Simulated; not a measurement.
{"formula": "Ba3In2Se6", "space_group": "C2/c", "property": "Bader charges", "method": {"name": "r²SCAN+rVV10, with Bader's analysis of the density", "program": "our DFT code", "known_error": "In our tests on over 100 crystals, our DFT code's and VASP's mean charges of an element differed by 0.01 e in the median, and by about 0.3 e at most, in perchlorates, where our DFT code's match a calculation with all the electrons."}, "notes": ["Sites are numbered by element in the order of the structure's list, and are given only where an element's atoms differ by 0.05 e or more.", "A Bader charge is not an oxidation state: in a salt it's usually smaller, and in an alloy it also counts how the atoms share the space.", "Our own script averages the atoms' charges, and gives any maximum of the density on a bond between two like atoms of a non-metal or metalloid to those atoms.", "The remaining notes are on the crystal's structure and ground state.", "The gap in r²SCAN+rVV10 is typically 20 to 30% too narrow, by our tests."], "values": {"mean_charges_e": {"Ba": 1.49, "In": 1.09, "Se": -1.11}, "charges_of_unlike_sites_e": {"Se1": -1.17, "Se2": -1.1, "Se3": -1.05}, "mean_basin_volumes_Å3": {"Ba": 28.8, "In": 19.2, "Se": 37.3}}, "structure": {"cell": {"a": 9.678, "b": 15.28, "c": 9.442, "beta": 90.11}, "sites": [["Ba", "4e", 0, 0.0408, 0.25], ["Ba", "8f", 0.0881, 0.3614, 0.0064], ["In", "8f", 0.18, 0.1597, 0.5868], ["Se", "8f", 0.0781, 0.1382, 0.9531], ["Se", "8f", 0.1697, 0.462, 0.3181], ["Se", "8f", 0.2199, 0.3172, 0.6776]], "relaxed_in": "r²SCAN+rVV10", "starting_structure": "a guess, made by putting other elements into a known structure and scaling its cell"}, "ground_state": {"method": "r²SCAN+rVV10", "program": "our DFT code", "energy_above_hull_meV_per_atom": 36, "magnetic_order": "none"}, "run_times": {"this_property": ["Our DFT code, r²SCAN+rVV10 single point with Bader charges (22 atoms, 63 k-points): 32 s on 16 vCPUs (AMD EPYC)."]}}